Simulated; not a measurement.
{"interface": "Ru(0001) under a silica sheet that faces it with 4 Si–H groups", "model": "One (111) layer of cristobalite, Si8O12 in a cell, with four methyl groups on its far side, stands for a low-k film. It takes the lattice of a slab of four metal layers, of which two are held. A real film is amorphous, porous and thicker, and a deposited metal can react with it.", "method": "Plane-wave PAW calculations in the DFT code, at 0 K and with no zero-point energy, in a cell 30 Å high with a dipole correction, and a smooth cutoff centred on 570 eV. The structures were relaxed in r²SCAN+rVV10, with 3×3 k-points and 0.25 eV of Gaussian smearing.", "no_result": "The sheet reacted with the metal in all 5 relaxations, so no work of adhesion of a whole sheet is given. That doesn't mean that it sticks poorly. They began from random placings of the whole sheet near the metal, which the learned potential PET-MAD and D3 relaxed first, unless that broke them all.", "lowest_end": {"bonds_broken": {"Si–H": 4}, "shortest_distance_to_the_metal_A": {"C": 5.08, "H": 1.73, "O": 2.35, "Si": 2.34}, "structure": {"about": "Relaxed in r²SCAN+rVV10, in Å.", "cell": [[9.439, 2.336, 0.0], [-6.742, 7.007, 0.0], [0.0, 0.0, 30.0]], "atoms": ["Ru -1.348 -0.778 7.500", "Ru -2.697 0.000 9.626", "Ru -1.366 -0.776 11.753", "Ru -2.708 -0.018 13.830", "Ru -2.697 1.557 7.500", "Ru -4.045 2.336 9.626", "Ru -2.684 1.554 11.773", "Ru -4.061 2.324 13.811", "Ru -4.045 3.893 7.500", "Ru -5.394 4.671 9.626", "Ru -4.051 3.885 11.742", "Ru -5.368 4.681 13.804", "Ru -5.394 6.228 7.500", "Ru -6.742 7.007 9.626", "Ru -5.388 6.228 11.743", "Ru -6.702 6.964 13.899", "Ru 0.000 1.557 7.500", "Ru -1.348 2.336 9.626", "Ru 0.001 1.551 11.759", "Ru -1.320 2.342 13.828", "Ru -1.348 3.893 7.500", "Ru -2.697 4.671 9.626", "Ru -1.346 3.894 11.742", "Ru -2.710 4.618 13.836", "Ru -2.697 6.228 7.500", "Ru -4.045 7.007 9.626", "Ru -2.712 6.233 11.718", "Ru -4.077 6.969 13.857", "Ru 2.697 1.557 7.500", "Ru 1.348 2.336 9.626", "Ru 2.694 1.552 11.786", "Ru 1.330 2.361 13.825", "Ru 1.348 3.893 7.500", "Ru 0.000 4.671 9.626", "Ru 1.351 3.883 11.740", "Ru 0.015 4.666 13.773", "Ru 0.000 6.228 7.500", "Ru -1.348 7.007 9.626", "Ru 0.002 6.212 11.737", "Ru -1.301 7.022 13.893", "Ru 5.394 1.557 7.500", "Ru 4.045 2.336 9.626", "Ru 5.389 1.559 11.751", "Ru 4.046 2.368 13.807", "Ru 4.045 3.893 7.500", "Ru 2.697 4.671 9.626", "Ru 4.047 3.885 11.735", "Ru 2.692 4.645 13.833", "Ru 2.697 6.228 7.500", "Ru 1.348 7.007 9.626", "Ru 2.702 6.256 11.724", "Ru 1.342 7.005 13.806", "Si -5.967 6.603 16.133", "Si -6.744 9.330 17.091", "O -6.600 7.722 17.196", "O -4.296 6.776 16.269", "O -6.205 5.177 16.937", "H -7.995 7.670 14.816", "C -6.728 10.144 18.740", "H -5.743 10.071 19.205", "H -6.977 11.202 18.627", "H -7.461 9.694 19.412", "Si -9.490 10.619 15.957", "Si -9.944 13.255 17.395", "O -9.684 11.647 17.221", "O -8.105 9.739 16.280", "O -10.634 9.404 16.150", "H -8.200 12.502 14.844", "C -10.587 13.585 19.087", "H -11.549 13.092 19.240", "H -9.887 13.227 19.844", "H -10.730 14.658 19.231", "Si -0.683 7.523 16.091", "Si -1.441 10.326 16.961", "O -0.451 9.159 16.383", "O 0.724 6.835 16.555", "O -1.800 7.054 17.207", "H -2.619 7.769 14.768", "C -1.181 10.566 18.764", "H -1.820 11.367 19.139", "H -1.415 9.646 19.304", "H -0.141 10.825 18.973", "Si -4.191 10.878 16.033", "Si -4.703 13.552 17.465", "O -4.322 11.982 17.253", "O -2.963 9.896 16.579", "O -5.506 9.855 16.149", "H -3.946 13.092 14.793", "C -5.029 13.870 19.249", "H -5.234 14.932 19.403", "H -5.888 13.299 19.607", "H -4.166 13.601 19.862"]}}, "run_times": ["r²SCAN+rVV10 relaxation of a bulk crystal, in the DFT code (2 atoms): 13 s on 8 vCPUs (AMD EPYC).", "r²SCAN+rVV10 relaxation, in the DFT code, 6 runs (52 to 92 atoms): 12 to 43 s each on one H200.", "relaxations with the learned potential PET-MAD and D3, and not DFT (92 atoms): 700 s on 16 vCPUs (AMD EPYC)."]}